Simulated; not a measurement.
{"series": "Pb at the Σ7 (321)[-111] symmetric tilt boundary of fcc metals", "what_changes": "the host", "about": "These values are gathered from the members' own records, and the series may have further members that aren't given here. A pair of members is compared in the methods that have both. The methods disagree on it if two put it in opposite orders, each by more than any stated margin, and it's otherwise too close to tell if one is within that margin. Signs are counted likewise. A percentage is null where the mean size is within the margin. Agreement between methods doesn't show that they're right.", "quantities": [{"quantity": "segregation energy, in eV: the guest's lowest form at the boundary less its lowest in the bulk, so negative where it's bound", "methods_and_checks": ["r²SCAN relaxations, from a learned potential's search, with the other methods as single points on those structures, scaled to their own lattices. They're at 0 K, with one guest in a small periodic cell. In our tests on 14 cases in metals, twice the area moved the lowest segregation energy by 0.04 eV on average (6% of the mean size, and at most 0.20 eV), and the change in the work of separation by 0.05 eV on average (5% of the mean size, and at most 0.39 eV). Harder searches on other potentials found a form over 0.05 eV lower, in the bulk or at the boundary, in none of 40 random cases, and on the faces in 1 of 40. This sort missed its lab check, of segregation energies in metals. Differences between guests' enthalpies in one metal were off by 0.43 eV, or 139% of their measured size. The median of three of our higher-energy boundaries stood for a polycrystal. Ours is the lowest site's energy at 0 K, while a measurement is made hot, and averages over many sites."], "members": [{"member": "Al", "r²SCAN": -1.17, "PBEsol": -0.98, "RPBE": -1.02}, {"member": "Au", "r²SCAN": -0.63, "PBEsol": -0.68, "RPBE": -0.55}], "agreement": {"margin": 0.05, "all methods": {"on_each_member's_sign": {"agree": 2, "disagree": 0}, "on_each_pair's_order": {"agree": 1, "disagree": 0}}, "PBEsol against r²SCAN": {"on_each_member's_sign": {"agree": 2, "disagree": 0}, "on_each_pair's_order": {"agree": 1, "disagree": 0}, "mean_difference": 0.07, "mean_absolute_difference_as_percent_of_the_mean_size": 13.3, "mean_absolute_difference_in_changes_between_members_as_percent_of_their_mean_size": 44.4}, "RPBE against r²SCAN": {"on_each_member's_sign": {"agree": 2, "disagree": 0}, "on_each_pair's_order": {"agree": 1, "disagree": 0}, "mean_difference": 0.115, "mean_absolute_difference_as_percent_of_the_mean_size": 12.8, "mean_absolute_difference_in_changes_between_members_as_percent_of_their_mean_size": 13.0}}}, {"quantity": "change in the ideal work of separation, in eV for each guest, when the boundary is parted into two free faces, with the guest in its lowest form on or just under either face", "methods_and_checks": ["r²SCAN relaxations, from a learned potential's search, with the other methods as single points on those structures, scaled to their own lattices. They're at 0 K, with one guest in a small periodic cell. In our tests on 14 cases in metals, twice the area moved the lowest segregation energy by 0.04 eV on average (6% of the mean size, and at most 0.20 eV), and the change in the work of separation by 0.05 eV on average (5% of the mean size, and at most 0.39 eV). Harder searches on other potentials found a form over 0.05 eV lower, in the bulk or at the boundary, in none of 40 random cases, and on the faces in 1 of 40. This sort passed its lab check, of the sign of a guest's effect on cohesion in metals. Most of those measurements are loose, and the size of the change is unchecked."], "members": [{"member": "Al", "r²SCAN": -1.25, "PBEsol": -0.98, "RPBE": -1.11}, {"member": "Au", "r²SCAN": -1.0, "PBEsol": -1.04, "RPBE": -0.72}], "agreement": {"margin": 0.05, "all methods": {"on_each_member's_sign": {"agree": 2, "disagree": 0}, "on_each_pair's_order": {"agree": 0, "disagree": 1}}, "PBEsol against r²SCAN": {"on_each_member's_sign": {"agree": 2, "disagree": 0}, "on_each_pair's_order": {"agree": 0, "disagree": 1}, "mean_difference": 0.115, "mean_absolute_difference_as_percent_of_the_mean_size": 13.8, "mean_absolute_difference_in_changes_between_members_as_percent_of_their_mean_size": 124.0}, "RPBE against r²SCAN": {"on_each_member's_sign": {"agree": 2, "disagree": 0}, "on_each_pair's_order": {"agree": 1, "disagree": 0}, "mean_difference": 0.21, "mean_absolute_difference_as_percent_of_the_mean_size": 18.7, "mean_absolute_difference_in_changes_between_members_as_percent_of_their_mean_size": 56.0}}}]}